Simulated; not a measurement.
{"what": "One Ar atom of 75 eV hits a rearranged form of bare β-Si₃N₄(0001), along the normal, as an ion from a plasma would", "aimed_at": "a point 0.1 Å from the highest atom, which is N", "series": "Other records change one of the energy, the projectile, the angle, the aim and the surface.", "method": "Born–Oppenheimer dynamics on r²SCAN forces from plane-wave PAW DFT in VASP, at a cutoff of 400 eV, with the PAW files Si_GW, N_GW_new, H_GW and Ar_GW, the Γ point, Gaussian smearing of 0.08 eV and no dipole correction. Our script moved the atoms by velocity Verlet, with a varying time step. The slab was relaxed in r²SCAN, to forces of 0.02 eV/Å, and starts at rest, with no thermal or zero-point motion. The Ar arrives as a neutral atom with 75 eV far from the surface, and stands for an ion that has been neutralised on its way in. The atoms at the slab's back are on weak springs, with friction and a mass of at least 16 daltons, so that they take up the shock as a deep solid would. Atoms over 4.9 Å to the side of the first contact have a weaker friction, which takes up what would have spread sideways, unless the projectile has touched them or they're off their sites. Spin-polarised states are tried as atoms come loose. They're also tried every 70 steps while a bond is broken. Up to 32 more trials come every four steps while a recoil of B, C, N, O, S, Se, Mo or W that has been torn from its bonds has no moment, or has come back with a high spin (when a lower one is tried), and up to 20 of them every ten steps while a bond is broken and there's no spin. A torn recoil counts as loose. If a trial's state is lower, and the atom or group that gains the moment is loose, that gets the difference back as motion, having been pulled back by too high a state. Otherwise the difference is lost. Whatever comes clear of the slab is taken out of the cell, and its energy is corrected for the rest of its way by calculating it and the slab apart. The run ends 60 fs after the last atom had 1 eV or was on its way out, or at a limit of time or steps. It goes on for up to 510 fs after the hardest collision while a halogen, or a projectile heavier than He, is driven in and most of the energy is potential, since it may then rebound. If a bond has changed, an atom other than H is over 2 Å from its place, or the slab has gained or lost an atom, it's then relaxed with its back held, which is a sudden quench. Any fall to another spin state that VASP made by itself, between trials, counts in the total's error.", "surface": "The slab was cut from the bulk crystal, with five atomic planes. Its lowest layers are held at the bulk's places, and their cut bonds are capped with H. Its top was annealed with the learned potential PET-MAD-S 1.6, and r²SCAN+rVV10 then chose among several forms. This is the cleaved face, whose threefold Si and twofold N atoms have states in the gap. The crystal's own narrow channels run straight through the slab, to its held back. All that, and any count in its name, describes the surface as it was first made. A further search with nothing added, on learned potentials and then in DFT, found a rearranged form, which is the start here. Its energy against the first, in eV a cell, is -1.51 in r²SCAN+rVV10, -1.93 in RPBE and -1.71 in rev-vdW-DF2. Back bonds broken: 3 Si–N. New ones: 9 Si–N. Pairs of tetrahedra that share an edge, which may be unusually reactive: 9, against 0 at first. A real surface needn't have this form. The cell is Si₄₅N₆₀H₁₈, over 150 Å², and 7.5 Å thick. Here only 60 atoms count as its back, and the rest are free.", "known_errors": "This is one trajectory, and no yield or mean. The first collision changes smoothly with the aim and the energy, but what leaves and what damage stays can change wholly with a shift of a few tenths of an Å, as a real surface's vibrations would bring. The surface is undamaged, where one under a plasma is soon disordered. The electrons stay in their ground state, so an ion's neutralisation energy and any heating of the electrons are left out. Along the part of its path that lies no more than 1 Å outside the slab, Lindhard and Scharff's formula puts the projectile's loss to them at 1.9 eV (2% of its energy), which is only a rough guide for so slow an atom, and ignores the slab's gap, which should lessen it. The usual cells' sizes and frictions were tested with the learned potential NEP89 and a ZBL repulsion, on 780 impacts of Ar at 25 to 75 eV on 13 surfaces, against cells of about 800 to 1,500 atoms, which for the amorphous ones were wider but no deeper. The projectile's fate was the same in 97%, and the energy that it kept differed by a mean 0.4% of the impact's. Where either cell lost an atom off its top, both lost as many in about 70%. The counts of broken bonds differed by 28% of their mean. This sort of impact hasn't been checked against measurements.", "depths": "Depths count down from the host's top, which is the highest atom of its own elements in the slab at rest, outside any loose molecule, and are negative above that. Bonds are judged by distance.", "first_atoms_near_the_line_of_flight_in_r²SCAN": [{"atom": "N", "depth_Å": 0.0, "off_the_line_by_Å": 0.1, "bonded_to": "2 Si", "its_shortest_bond_Å": 1.63, "Bader_charge_e": -2.14}, {"atom": "Si", "depth_Å": 0.61, "off_the_line_by_Å": 1.47, "bonded_to": "4 N", "its_shortest_bond_Å": 1.68, "Bader_charge_e": 3.01}, {"atom": "Si", "depth_Å": 0.66, "off_the_line_by_Å": 1.54, "bonded_to": "3 N", "its_shortest_bond_Å": 1.63, "Bader_charge_e": 2.9}, {"atom": "N", "depth_Å": 2.19, "off_the_line_by_Å": 1.48, "bonded_to": "3 Si", "its_shortest_bond_Å": 1.69, "Bader_charge_e": -2.32}], "outcome_in_r²SCAN": "The Ar is reflected, and keeps 5.72 eV (7.6% of its energy). Knocked out through the back: N. The impact reaches the slab's back, so the slab wasn't relaxed.", "the_trajectory_in_r²SCAN": {"fs": 268, "steps": 195, "the_projectile's_greatest_depth_Å": 2.23, "its_closest_approaches_Å": {"N": 1.14, "Si": 1.83}, "falls_to_a_lower_electronic_state": ["0.25 eV at 34 fs", "0.04 eV at 46 fs", "0.10 eV at 57 fs, of which 0.10 went back into motion"], "what_came_clear": [{"what": "N", "through": "the back", "clear_after_fs": 93, "from_depths_Å": [3.4], "kinetic_energy_far_away_eV": 12.23, "degrees_from_the_normal": 37, "cost_of_the_rest_of_its_way_when_taken_out_eV": 0.0}, {"what": "Ar", "through": "the top", "clear_after_fs": 203, "kinetic_energy_far_away_eV": 5.72, "degrees_from_the_normal": 12, "turned_by_degrees": 168, "cost_of_the_rest_of_its_way_when_taken_out_eV": 0.02}], "greatest_kinetic_energy_of_one_of_the_slab's_atoms_eV": {"Si": {"in_the_trajectory": 3.81, "from_a_head-on_collision_of_two_free_atoms": 72.72}, "N": {"in_the_trajectory": 40.15, "from_a_head-on_collision_of_two_free_atoms": 57.66}}, "some_steps": {"columns": ["fs", "the projectile's depth, Å", "its kinetic energy, eV", "its nearest atom, Å", "the slab's kinetic energy, eV", "the potential energy, eV"], "rows": [[0.7, -3.37, 75.0, "N 3.37", 0.0, 0.0], [4.1, -2.72, 74.77, "N 2.72", 0.0, 0.22], [7.5, -2.07, 72.82, "N 2.09", 0.03, 2.13], [11.0, -1.44, 63.9, "N 1.52", 0.81, 10.29], [15.4, -0.74, 33.42, "N 1.14", 17.3, 24.48], [22.0, -0.11, 13.01, "Si 1.83", 44.29, 17.74], [30.8, 0.51, 9.08, "Si 1.98", 44.75, 21.12], [78.0, 2.15, 0.84, "Si 2.39", 23.01, 37.41], [140.3, 0.58, 4.86, "N 2.45", 12.06, 19.2], [165.9, -0.69, 5.6, "N 3.34", 10.59, 17.1], [202.5, -2.58, 5.74, "Si 4.21", 7.68, 16.57], [244.2, null, null, null, 7.53, 13.44]]}}, "the_hardest_collision": {"about": "The step with the greatest force on the projectile, before anything had left. Its potential energy counts from the slab at rest and the projectile far away, and is a single point in each method on r²SCAN's structures.", "fs": 15.4, "depth_Å": -0.74, "nearest_atom": "N", "distance_Å": 1.14, "r²SCAN_force_eV_per_Å": 76.3, "the_projectile's_kinetic_energy_eV": 33.42, "potential_energy_eV": {"r²SCAN": 24.48, "r²SCAN+rVV10": 24.33, "PBEsol": 23.49, "RPBE": 24.92}, "the_methods'_spread": "1.43 eV, which is 2% of the impact's energy", "potential_energy_in_tests_eV": {"r²SCAN with a cutoff of 600 eV": 24.33}}, "starting_structure": {"about": "36 atoms at and beneath the first contact, relaxed in r²SCAN. All places are in Cartesian Å, with x and y from the aim, and z from the host's top. The line of flight crosses x = y = 0 at z = -0.01.", "cell": [[-6.579, 11.395, 0.0], [-13.158, 0.0, 0.0], [0.0, 0.0, 21.5]], "r²SCAN_gap_on_these_k-points_eV": 3.24, "atoms": ["N -0.09 -0.03 0.00", "N 2.98 1.20 -0.46", "N -3.60 -2.60 -0.46", "N -1.18 2.58 -0.53", "N -1.18 -5.02 -0.53", "Si 1.47 0.09 -0.61", "Si -1.26 0.89 -0.66", "N 2.58 -1.25 -0.78", "N -4.00 2.55 -0.78", "Si 4.06 -0.11 -0.90", "Si -2.52 3.69 -0.90", "Si -2.52 -3.90 -0.90", "N 1.48 3.49 -1.71", "N 1.48 -4.11 -1.71", "N -5.10 -0.31 -1.71", "Si 2.40 -2.59 -1.86", "Si -4.18 1.21 -1.86", "N -2.51 0.62 -1.88", "N 4.07 -3.18 -1.88", "Si -0.24 3.17 -1.93", "Si -0.24 -4.43 -1.93", "Si 2.44 2.02 -1.94", "Si -4.14 -1.78 -1.94", "N -1.32 -3.10 -1.99", "N -1.32 4.50 -1.99", "N 1.25 0.79 -2.19", "N 1.81 -1.86 -3.36", "Si -1.49 -2.13 -3.39", "N -3.18 -1.81 -3.40", "N 3.40 1.99 -3.40", "N -0.74 2.26 -3.40", "N -0.70 -0.60 -3.42", "Si 0.99 -0.31 -3.44", "Si -1.70 0.80 -3.44", "N 1.47 0.51 -4.86", "N -2.73 0.90 -4.86"]}, "run_times": ["r²SCAN relaxation in VASP (123 atoms): 603 s on 32 vCPUs (Intel Xeon).", "single points of a free atom or molecule in VASP, in several spin states (r²SCAN), 3 runs (1 atoms): 32 to 36 s each on 16 vCPUs (AMD EPYC, Intel Xeon).", "a leg of a r²SCAN trajectory in VASP, 5 runs (124 atoms): 220 to 7,505 s each on 32 vCPUs (AMD EPYC, Intel Xeon).", "single points in VASP (r²SCAN, r²SCAN+rVV10, PBEsol, RPBE), 2 runs (123 to 124 atoms): 205 to 284 s each on 32 vCPUs (AMD EPYC).", "single points of a free atom or molecule in VASP, in several spin states (r²SCAN, r²SCAN+rVV10, PBEsol, RPBE) (1 atoms): 54 s on 16 vCPUs (AMD EPYC).", "r²SCAN single point in VASP, with Bader's charges by critic2 (123 atoms): 191 s on 32 vCPUs (Intel Xeon).", "single point in VASP (r²SCAN), 2 runs (123 to 124 atoms): 147 to 164 s each on 32 vCPUs (AMD EPYC)."]}